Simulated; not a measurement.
{"title": "Electromigration barriers: the Ni interstitial in NiAl", "crystal": {"formula": "NiAl", "structure": "CsCl type", "space group": "Pm-3m (221)", "r²SCAN conventional cell's edges in Å, and its angles": [2.864, 2.864, 2.864, 90.0, 90.0, 90.0]}, "method": "Plane-wave PAW DFT in our DFT code, in a periodic cell of 108 sites, at the perfect crystal's lattice at 0 K, with no spin–orbit coupling or zero-point energy. The learned potential PET-MAD proposed the starting structures, and gives none of the values. Structures and vibrations are r²SCAN's, without spin, with 0.25 eV of Gaussian smearing and k-points about 0.26 Å⁻¹ apart. Energies are single points on an interpolated mesh that is three times as fine, extrapolated from 0.15 eV of smearing to none, each with a search for lower electronic and magnetic states at 0.37 Å⁻¹. PBEsol and RPBE take those structures, scaled to their own volumes of the crystal. The smooth cutoff's middle is 480 eV in r²SCAN and 360 eV in the others. Each energy is corrected to zero pressure, by r²SCAN's stress and bulk modulus.", "lab_check": "This method missed its lab check. The main method differed from the measured values of 12 energies of vacancies' formation and migration by 12% on average; 5 elements' activation energies of self-diffusion by 3% on average; 5 elements' diffusion coefficients at high temperatures by a factor of 6.9 on average (all too low); 7 tracers' activation energies in compounds by 27% on average (5 too high); and 4 tracers' diffusion coefficients in compounds by a factor of 110 on average (all too low). Those are in Al, Co, Cu, Mo, MoSi2, Ni2Si, Ni3Al, NiAl, TiAl and W, and we found no firm value for Ru, Rh or Ir. Only the compounds' tracers were outside our limits. Compounds were taken as exactly stoichiometric, though a slight excess of one element can move their energies by more than these misses.", "our_tests": "In r²SCAN, in five or six crystals of high symmetry, cells of over twice the size moved 24 single defects' formation energies by 2% on average (0.13 eV at most), and 10 vacancies' barriers by 2% (0.08 eV). One of those cells' 9 searches for an interstitial missed its lowest form, by 0.2 eV. Denser k-points moved such energies by under 1% on average, and prefactors by up to threefold. A second search, on another potential, repeated 20 of 20 defects' barriers, and VASP's single points differed on 13 by under 1% on average (0.04 eV at most). A search can still miss a lower form or route. ", "about": "As this defect travels it carries 1 Ni atom with it. A migration barrier is the highest saddle of the lowest route found on which the defect advances without end, over the lowest form that has the same atoms, which needn't lie on that route. How much it carries depends on its number too, so the activation energy adds its formation energy, with atoms taken from or given to the bulk. That is an effective energy at 300 °C, with the chemical potentials that the bulk's single defects set at the exact composition. Rates are from classical harmonic transition-state theory, with the forms in equilibrium with each other, and are poor for barriers under about 0.15 eV. All methods use r²SCAN's vibrations of all the free atoms, in which any mode under 1.0 THz counts as that, but for a saddle's unstable one. Diffusion is that of a walk on the listed hops. A hop with no prefactor of its own takes that of r²SCAN's limiting one, and a form with no vibrations of its own takes the entropy of r²SCAN's lowest. The walk's count of parallel paths can be threefold off. The temperatures stand for a working chip, an accelerated test and the hottest step in making its wiring, at zero pressure. The current's force isn't calculated here. Lengths are in Å, volumes in Å³, charges in e and moments in μB. Bader charges are rough, and are left out where the program found their basins unstable.", "search": {"about": "The potential tried the extra atom's hops, alone and in exchange with a neighbour. The defect could have at most two further misplaced atoms or empty sites, within about 5 Å. It sought no saddle over 7 eV. r²SCAN screened the likely hops by single points, and refined the lowest routes by climbing-image elastic bands.", "on the potential": {"forms": 2, "elastic bands": 260}, "in r²SCAN": {"single points": 9, "relaxations": 2, "elastic bands": 2}}, "effective formation energy of its lowest form, eV": {"r²SCAN": 4.05, "PBEsol": 3.88, "RPBE": 3.6, "spread": "0.45 eV, or 12% of their mean size"}, "supercell": [[8.5913, 8.5913, 0.0], [8.5913, 0.0, 8.5913], [8.5913, 0.0, -8.5913]], "perfect crystal, in r²SCAN": {"Al": {"mean Bader charge": 1.94, "mean Bader volume": 5.5}, "Ni": {"mean Bader charge": -1.94, "mean Bader volume": 18.0}}, "forms, with energies over each method's lowest": [{"form": 1, "energy, eV": {"r²SCAN": 0.0, "PBEsol": 0.0, "RPBE": 0.0}, "in r²SCAN": {"parts": [{"part": "Ni interstitial", "neighbours": {"Ni": "1 at 2.08, 2 at 2.37", "Al": "2 at 2.14, 4 at 2.59"}, "Bader charge": -1.81, "Bader volume": 16.2}], "dumbbell": "Ni and Ni share Ni's site, 2.08 Å apart along about ⟨101⟩.", "other atoms far off any site, with that distance": [["Ni", 1.04]], "structure": {"elements, in order": "Al54Ni55", "positions": [[10.1832, 1.7569, -6.9988], [4.2976, 1.4208, -1.4244], [4.3245, 1.4643, 1.4613], [12.8871, 1.407, -4.2956], [12.8812, 4.3151, -7.1546], [7.1675, 1.4203, -4.2945], [7.1643, 1.4149, -1.4275], [7.157, 1.4335, 1.4344], [7.1303, 1.4648, 4.2668], [15.591, 1.7578, -1.5922], [7.1541, 4.2264, -1.4373], [7.1644, 4.2906, 1.4268], [15.7457, 4.3155, -4.29], [15.8148, 7.2174, -7.2237], [10.0526, 1.4647, -4.267], [10.0257, 1.4335, -1.4346], [10.0183, 1.415, 1.4272], [10.0151, 1.4206, 4.294], [9.958, 1.3738, 7.2235], [10.0283, 4.3152, -4.3015], [10.0183, 4.2907, -1.4272], [10.0284, 4.227, 1.4368], [10.0282, 4.276, 4.2896], [18.6097, 4.3003, -1.4269], [9.9588, 7.2173, -1.3679], [10.1836, 6.8335, 1.5928], [18.6441, 7.1262, -4.2668], [12.8583, 1.4645, -1.4613], [12.885, 1.4208, 1.424], [12.8867, 1.401, 4.2957], [12.887, 4.4177, -4.2957], [12.8926, 4.3154, -1.4367], [12.8811, 4.2758, 1.4364], [12.8865, 4.1726, 4.2954], [12.8926, 4.2756, 7.1546], [12.8868, 7.19, -4.2956], [12.8886, 7.1706, -1.4241], [12.9154, 7.1272, 1.4609], [12.8869, 7.1844, 4.2955], [21.4495, 7.1267, -1.4612], [15.8151, 1.3736, 1.3676], [15.7455, 4.3643, -1.437], [15.7554, 4.3004, 1.4269], [15.7457, 4.2757, 4.3011], [15.7586, 7.1706, -4.2942], [15.7555, 7.176, -1.4274], [15.748, 7.1576, 1.4344], [15.721, 7.1261, 4.2665], [15.5892, 6.8317, 6.9975], [18.6199, 4.3641, 1.4372], [18.6171, 7.1575, -1.4345], [18.6098, 7.176, 1.4273], [18.6069, 7.1704, 4.2939], [21.4763, 7.1704, 1.4239], [2.8365, 0.0002, -2.8365], [3.0024, 0.0012, 0.0505], [2.8028, 0.0, 2.8031], [2.8859, 2.8996, -0.0428], [5.7536, -0.0001, -5.7544], [5.728, -0.0001, -2.8636], [5.7128, 0.0001, 0.0204], [5.724, 0.0, 2.8678], [5.7888, 0.0003, 5.7881], [5.7276, 2.816, -2.8642], [5.719, 2.8613, 0.0145], [5.7205, 2.9022, 2.8708], [5.7055, 5.6906, 0.0437], [8.644, -0.0009, -5.5891], [8.6124, -0.0003, -2.879], [8.5913, -0.0003, -0.0001], [8.5705, -0.0004, 2.879], [8.5395, -0.0009, 5.5883], [8.5484, 2.9004, -5.7054], [8.6057, 2.8617, -2.8724], [8.5914, 2.8393, -0.0002], [8.5769, 2.862, 2.872], [8.6342, 2.9008, 5.705], [8.6347, 5.6909, -2.8864], [8.591, 5.7096, -0.0007], [8.5478, 5.6909, 2.8856], [11.4588, 0.0, -2.8676], [11.4698, 0.0001, -0.0207], [11.4546, 0.0, 2.8633], [11.5605, 2.9723, -5.6226], [11.4622, 2.9023, -2.8708], [11.4633, 2.8615, -0.0146], [11.4549, 2.8161, 2.8636], [11.4233, 2.8078, 5.7593], [11.4553, 5.7748, -5.7274], [11.4237, 5.7829, -2.8322], [11.4767, 5.6912, -0.0433], [11.5611, 5.6184, 2.9689], [11.4622, 5.6886, 5.7204], [14.18, 0.0003, -0.051], [14.2136, 2.9726, -2.9691], [14.2966, 2.9001, 0.0429], [14.35, 2.8081, 2.8322], [14.3502, 5.783, -5.7594], [14.3187, 5.775, -2.8638], [14.3103, 5.7297, 0.0145], [14.3114, 5.6887, 2.8704], [14.2123, 5.6177, 5.6211], [17.1832, 2.8825, 0.0007], [17.1972, 5.7295, -2.8722], [17.1827, 5.7519, 0.0001], [17.168, 5.7294, 2.8723], [20.0549, 5.7294, -0.0147], [0.7343, -0.0007, 0.7329], [-0.7363, -0.0023, -0.7355]]}}}], "hops, with energies likewise": [{"hop": 1, "from form": 1, "to form": 1, "moves": ["Ni goes 1.4 Å along about ⟨100⟩", "Ni goes 0.99 Å, from off the sites to Ni's site", "Ni goes 0.99 Å, from Ni's site to off the sites"], "saddle, eV": {"r²SCAN": 0.24, "PBEsol": 0.22, "RPBE": 0.2}, "r²SCAN Vineyard prefactor from form 1, THz": 2.5}], "directions": {"in any direction": {"the hops in one period of r²SCAN's route, each in some orientation and sense": [1, 1], "limiting hop": {"r²SCAN": 1, "PBEsol": 1, "RPBE": 1}, "migration barrier, eV": {"r²SCAN": 0.24, "PBEsol": 0.22, "RPBE": 0.2, "spread": "0.04 eV, or 18% of their mean size"}, "activation energy, with its formation, eV": {"r²SCAN": 4.28, "PBEsol": 4.09, "RPBE": 3.79, "spread": "0.49 eV, or 12% of their mean size"}, "r²SCAN migration volume": 0.3, "rates": {"r²SCAN unstable mode, i THz": 0.7, "r²SCAN Vineyard prefactor from form 1, in the fixed cell, THz": 2.5, "prefactor with thermal expansion, as used, THz": 2.9, "log10 of the passages over one such saddle each way, per second, over the number of defects in the lowest form": {"100 °C": {"r²SCAN": 9.3, "PBEsol": 9.6, "RPBE": 9.8, "spread": 0.5}, "300 °C": {"r²SCAN": 10.4, "PBEsol": 10.6, "RPBE": 10.7, "spread": 0.3}, "400 °C": {"r²SCAN": 10.7, "PBEsol": 10.8, "RPBE": 11.0, "spread": 0.3}}}, "log10 of the defect's own diffusion coefficient at 300 °C, in cm²/s": {"r²SCAN": -4.9, "PBEsol": -4.7, "RPBE": -4.5}, "limiting saddle, in r²SCAN": {"moving atoms": [{"element": "Ni", "off the straight line": 0.57, "neighbours": {"Al": "1 at 2.05, 2 at 2.27", "Ni": "2 at 2.15"}}, {"element": "Ni", "off the straight line": 0.23, "neighbours": {"Ni": "1 at 2.15, 1 at 2.50, 2 at 2.71", "Al": "1 at 2.22, 2 at 2.33, 1 at 2.48, 1 at 2.50"}}, {"element": "Ni", "off the straight line": 0.22, "neighbours": {"Ni": "1 at 2.15, 1 at 2.50, 2 at 2.71", "Al": "1 at 2.22, 2 at 2.33, 1 at 2.47, 1 at 2.50"}}], "structure": {"elements, in order": "Al54Ni55", "positions": [[10.0231, 1.5572, -7.1604], [4.4293, 1.5652, -1.5652], [4.3224, 1.4661, 1.4594], [12.8405, 1.4204, -4.3295], [12.894, 4.3135, -7.1748], [7.2058, 1.4204, -4.3293], [7.2036, 1.4465, -1.4465], [7.1639, 1.4404, 1.4339], [7.1149, 1.4378, 4.2797], [15.616, 1.5668, -1.5669], [7.2058, 4.3292, -1.4204], [7.1588, 4.287, 1.409], [15.6775, 4.2216, -4.222], [15.7988, 7.1862, -7.1862], [10.0233, 1.4413, -4.3121], [10.0232, 1.4336, -1.4338], [10.0232, 1.4163, 1.4401], [10.0232, 1.4262, 4.2965], [10.0231, 1.3849, 7.2061], [10.0232, 4.3224, -4.3225], [10.0233, 4.3123, -1.4411], [10.0234, 4.159, 1.4586], [10.0233, 4.3068, 4.2843], [18.6145, 4.2946, -1.4263], [10.0231, 7.161, -1.5566], [10.0242, 6.6121, 1.9793], [18.6147, 7.1325, -4.1588], [12.8427, 1.4468, -1.4469], [12.8825, 1.4404, 1.434], [12.9314, 1.4375, 4.2801], [12.8567, 4.3223, -4.3224], [12.8406, 4.3294, -1.4205], [12.8876, 4.287, 1.409], [12.9604, 4.2211, 4.3699], [12.9313, 4.311, 7.1537], [12.8941, 7.1746, -4.3136], [12.9142, 7.1312, -1.4669], [12.8399, 7.1854, 1.4059], [12.8875, 7.1821, 4.3042], [21.4737, 7.1571, -1.4406], [15.7241, 1.4662, 1.4598], [15.7063, 4.3114, -1.4379], [15.7437, 4.3134, 1.4166], [15.7808, 4.3218, 4.2694], [15.7502, 7.1821, -4.2871], [15.7553, 7.1571, -1.4406], [15.7404, 7.17, 1.4212], [15.7435, 7.1745, 4.2778], [15.7236, 7.1308, 7.1244], [18.6144, 4.3196, 1.4006], [18.6145, 7.151, -1.4164], [18.6144, 7.1701, 1.4212], [18.6144, 7.1906, 4.2717], [21.4886, 7.1702, 1.4211], [2.912, 0.0413, -2.8874], [3.3032, 0.2106, -0.2122], [2.7841, -0.0425, 2.8376], [2.9119, 2.887, -0.0414], [5.7545, -0.0061, -5.7411], [5.7593, 0.0015, -2.8863], [5.7938, 0.0297, -0.0301], [5.7007, -0.006, 2.8503], [5.6958, 0.0014, 5.7049], [5.8577, 2.894, -2.8943], [5.7591, 2.8862, -0.0013], [5.7123, 2.877, 2.8573], [5.7544, 5.741, 0.0061], [8.6713, -0.0429, -5.7527], [8.5982, 0.0086, -2.8566], [8.5719, 0.0017, -0.002], [8.5741, 0.015, 2.8653], [8.5427, 0.0415, 5.7037], [8.5896, 2.9023, -5.7436], [8.6194, 2.8823, -2.8821], [8.5983, 2.8564, -0.0087], [8.5599, 2.8483, 2.9005], [8.6268, 2.86, 5.7311], [8.5898, 5.7436, -2.9022], [8.6711, 5.7534, 0.0429], [8.3444, 5.5847, 3.0064], [11.4483, 0.0087, -2.8565], [11.4745, 0.0017, -0.002], [11.4722, 0.015, 2.8652], [11.4567, 2.9023, -5.7439], [11.427, 2.8825, -2.8823], [11.4482, 2.8564, -0.0088], [11.4867, 2.8481, 2.9007], [11.4198, 2.8596, 5.7315], [11.4705, 5.7495, -5.7497], [11.4566, 5.7438, -2.9023], [11.3756, 5.7543, 0.0425], [11.7027, 5.584, 3.007], [11.4867, 5.6903, 5.7431], [14.2519, 0.0301, -0.0305], [14.1879, 2.895, -2.8952], [14.2872, 2.8863, -0.0013], [14.3339, 2.8768, 2.8576], [14.3132, 5.7355, -5.7356], [14.3039, 5.7335, -2.8774], [14.2921, 5.7409, 0.006], [14.3249, 5.7349, 2.8562], [14.3337, 5.7333, 5.7141], [17.1341, 2.8872, -0.0417], [17.1511, 5.6904, -2.8483], [17.1656, 5.7261, -0.0151], [17.1669, 5.7493, 2.8419], [20.0634, 5.7262, -0.0151], [1.4293, -0.5321, 0.5335], [-0.4417, 0.213, -0.2145]]}}}}, "for reference, copper's vacancy, calculated alike": {"migration barrier, eV": {"r²SCAN": 0.81, "PBEsol": 0.82, "RPBE": 0.69}, "activation energy, with its formation, eV": {"r²SCAN": 1.96, "PBEsol": 2.07, "RPBE": 1.68}}, "doubts": ["Some of these results are doubtful; see the notes after them."], "notes_on_the_results": {"doubts": ["The potential's search left paths untried or unsettled that might be lower.", "In crystals of this type an interstitial's barrier can depend strongly on the cell's size and shape."]}, "run_times": ["r²SCAN relaxation of the crystal, and its stresses in each functional, in our DFT code (2 atoms): 17 s on 16 vCPUs (AMD EPYC).", "r²SCAN relaxation in our DFT code, 3 runs (108 to 109 atoms): 10 to 101 s each on 16 vCPUs (AMD EPYC).", "r²SCAN single point, with a search for lower electronic states, in our DFT code, 3 runs (108 to 109 atoms): 20 to 25 s each on one H200.", "PBEsol single point, with a search for lower electronic states, in our DFT code, 3 runs (108 to 109 atoms): 17 to 19 s each on one H200.", "RPBE single point, with a search for lower electronic states, in our DFT code, 3 runs (108 to 109 atoms): 13 to 16 s each on one H200.", "r²SCAN vibrations in our DFT code, 4 runs (108 to 109 atoms): 14 to 162 s each on one H200.", "search for forms and paths on a learned potential (109 atoms): 4,491 s on 16 vCPUs (AMD EPYC).", "r²SCAN single points on proposed structures in our DFT code, 2 runs (109 atoms): 12 to 13 s each on one H200.", "r²SCAN climbing-image elastic band in our DFT code, 2 runs (109 atoms): 25 to 28 s each on one H200."]}